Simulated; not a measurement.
{"formula": "La21Mn8Si7C12", "space_group": "Fm-3m", "property": "magnetic ground state among collinear orders", "method": {"name": "r²SCAN", "program": "dft", "known_error": "On metals of V to Ni other than oxides and halides in our tests, it told rightly whether a magnet has a net moment or is an antiferromagnet in 82 of 96, made strong magnets' net moments 14% too large on average, and gave moments to 13 of 22 that have no magnetic order. Its competing phases and elements may have used any of our builds. Put on one zero, their energies agreed within 0.13 meV per atom in nine of ten, but about one magnetic run in fifty ended in another state."}, "notes": ["The moments are spins alone, and a site's is that within a sphere whose radius is about 0.4 of its atom's shortest bond.", "A label such as La1 counts that element's sites, in the structure's order.", "Moments that are too large can reverse the polarisation's sign, as they do in iron.", "In our tests r²SCAN made most magnetic metals' net moments too large, a few by over half. A weak moment can be several times too large, and even a large one may not be real."], "caution": "Some of these results are doubtful; see the notes after them.", "structure": {"cell": {"a": 16.192}, "sites": [["La", "4a", 0, 0, 0], ["La", "32f", 0.1304, 0.1304, 0.1304], ["La", "48i", 0.5, 0.1645, 0.1645], ["Mn", "32f", 0.3065, 0.3065, 0.3065], ["Si", "4b", 0.5, 0.5, 0.5], ["Si", "24e", 0.2075, 0, 0], ["C", "48g", 0.1076, 0.25, 0.25]], "relaxed_in": "r²SCAN", "starting_structure": "a guess, made by putting other elements into another crystal's structure, and relaxing or resizing it with learned potentials"}, "values": {"magnetic_order": "ferromagnetic", "kind_of_order_is_decided_in_this_method": true, "net_moment_μB_per_formula_unit": 12.23, "magnetisation_T": 0.13, "site_moments_μB": {"La1": -0.06, "La3": -0.04, "Mn": 1.75, "Si1": -0.03, "C": -0.12}, "spin_polarisation_at_fermi_level_percent": -34, "list_of_orders": [{"order": "parallel spins", "energy_meV_per_magnetic_atom": 0}, {"order": "spins opposed in none of the Mn–Mn pairs at 2.59 Å and 1/3 at 6.27 Å", "energy_meV_per_magnetic_atom": 10.1}, {"order": "spins opposed in none of the Mn–Mn pairs at 2.59 Å and 2/3 at 6.27 Å", "energy_meV_per_magnetic_atom": 21}, {"order": "spins opposed in none of the Mn–Mn pairs at 2.59 Å and all at 6.27 Å", "energy_meV_per_magnetic_atom": 35}]}, "ground_state": {"method": "r²SCAN", "program": "dft", "energy_above_hull_meV_per_atom": 0}, "notes_on_the_results": {"notes": ["By their coarse meshes of k-points, the list's energies can be several meV off.", "The polarisation is averaged over about 0.1 eV, and is negative since it favours the minority spin.", "This is the lowest state found from 16 collinear starts. The list's distances and energies, per Mn, are from rougher runs with fewer k-points, on the structure relaxed from parallel spins. With the two compared states relaxed and with the full k-points, the best other state lies 6.2 meV per Mn higher. The list leaves out further states, from +83 up."]}}